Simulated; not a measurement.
{"series": "Single impacts of Ar on bare Cu(111), after adding 9.1 Cl per nm², along the normal, aimed at point 2 of an evenly scattered sequence", "what_changes": "the impact's energy", "about": "These values are gathered from the members' own records, and the series may have further members that aren't given here. A pair of members is compared in the methods that have both. The methods disagree on it if two put it in opposite orders, each by more than any stated margin, and it's otherwise too close to tell if one is within that margin. Signs are counted likewise. A percentage is null where the mean size is within the margin. Agreement between methods doesn't show that they're right.", "quantities": [{"quantity": "the share of its energy that the projectile takes away, in %", "methods_and_checks": ["Each value is from one trajectory of a neutral atom into a slab at rest, by Born–Oppenheimer dynamics in VASP in the functional that is named. It hasn't been checked against measurements. The periodic cells are small, which can change what leaves and the damage. Such cells were tested against much larger ones with Ar, on a learned potential. Where either cell lost an atom off its top, both lost as many in about 70%. The counts of broken bonds differed by 28% of their mean. Bonds are judged by distance."], "members": [{"member": "25 eV", "note": "In r²SCAN: The Ar is reflected, and keeps 3.31 eV (13.2% of its energy). Nothing else leaves within 541 fs. Its own record lists a doubt.", "r²SCAN": 13.2}, {"member": "50 eV", "note": "In r²SCAN: The Ar is reflected, and keeps 4.12 eV (8.2% of its energy). Nothing else leaves within 536 fs. Its own record lists a doubt.", "r²SCAN": 8.2}]}, {"quantity": "the projectile's greatest depth beneath the host's highest atom, in Å", "methods_and_checks": ["Each value is from one trajectory of a neutral atom into a slab at rest, by Born–Oppenheimer dynamics in VASP in the functional that is named. It hasn't been checked against measurements."], "members": [{"member": "25 eV", "note": "Its own record lists a doubt.", "r²SCAN": -0.7}, {"member": "50 eV", "note": "Its own record lists a doubt.", "r²SCAN": -0.52}]}, {"quantity": "the greatest kinetic energy of any of the slab's atoms, in eV", "methods_and_checks": ["Each value is from one trajectory of a neutral atom into a slab at rest, by Born–Oppenheimer dynamics in VASP in the functional that is named. It hasn't been checked against measurements."], "members": [{"member": "25 eV", "note": "Its own record lists a doubt.", "r²SCAN": 17.66}, {"member": "50 eV", "note": "Its own record lists a doubt.", "r²SCAN": 37.66}]}, {"quantity": "the potential energy at the step with the greatest force on the projectile, in eV", "methods_and_checks": ["Single points in VASP on structures from one r²SCAN trajectory for each member, counted from the slab at rest and the projectile far away. All the methods share those structures, and what an impact leaves is partly chance, so their agreement doesn't make a jump between members a trend. No such energy has been checked against a measurement."], "members": [{"member": "25 eV", "note": "Its own record lists a doubt.", "r²SCAN": 16.23, "r²SCAN+rVV10": 15.97, "PBEsol": 15.63, "RPBE": 17.4}, {"member": "50 eV", "note": "Its own record lists a doubt.", "r²SCAN": 31.3, "r²SCAN+rVV10": 31.04, "PBEsol": 30.46, "RPBE": 32.51}], "agreement": {"margin": 0.2, "all methods": {"on_each_member's_sign": {"agree": 2, "disagree": 0}, "on_each_pair's_order": {"agree": 1, "disagree": 0}}, "r²SCAN+rVV10 against r²SCAN": {"on_each_member's_sign": {"agree": 2, "disagree": 0}, "on_each_pair's_order": {"agree": 1, "disagree": 0}, "mean_difference": -0.26, "mean_absolute_difference_as_percent_of_the_mean_size": 1.1, "mean_absolute_difference_in_changes_between_members_as_percent_of_their_mean_size": 0.0}, "PBEsol against r²SCAN": {"on_each_member's_sign": {"agree": 2, "disagree": 0}, "on_each_pair's_order": {"agree": 1, "disagree": 0}, "mean_difference": -0.72, "mean_absolute_difference_as_percent_of_the_mean_size": 3.0, "mean_absolute_difference_in_changes_between_members_as_percent_of_their_mean_size": 1.6}, "RPBE against r²SCAN": {"on_each_member's_sign": {"agree": 2, "disagree": 0}, "on_each_pair's_order": {"agree": 1, "disagree": 0}, "mean_difference": 1.19, "mean_absolute_difference_as_percent_of_the_mean_size": 5.0, "mean_absolute_difference_in_changes_between_members_as_percent_of_their_mean_size": 0.3}}}]}